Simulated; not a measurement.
{"material": "P6₃/mmc V₂AlC(0001) on Fm-3m AgCl(111)", "family": "metals on semiconductors and insulators", "design": {"substrate": "AgCl", "film": "V2AlC", "fit": 1}, "method": "One abrupt interface between two stoichiometric slabs in vacuum, at 0 K, with the film strained to the substrate. Indices are on the axes of each space group's standard setting. Each crystal was relaxed beforehand in r²SCAN+rVV10 in VASP. The learned potential PET-MAD ranked its faces and endings, and with D3 chose the arrangement, and but for magnetic metals and some other magnets set the film's thinning and inner displacements and each slab's far face, which DFT holds as they are. r²SCAN+rVV10 in our DFT code (PAW, 480 eV, dipole correction) relaxed up to 6 Å on each side of the interface, and the same atoms of each slab alone, for up to three pairs of endings. The values are those of the pair with the highest work of separation less the cost of its two cuts, which is the potential's less what the bare slabs gain in DFT. Band edges are those of the unstrained bulk crystals in HSE06, plus any spin–orbit shift from r²SCAN in VASP, lined up by the atoms' potentials in each slab's middle, and followed to the interface along any field there.", "check_against_measurements": {"summary": "The barriers were compared with published measurements on 249 pairs, whatever face was measured and with a pair's two barriers related by its measured gap, and were 0.45 eV off for electrons and 0.53 for holes (root mean square), with the largest misses on wide gaps. Their differences between two substrates under one metal beat predicting none, though for electrons only narrowly without the gaps of over 5 eV, but those between two metals on one substrate didn't: they were 0.44 eV off against 0.38, though 70% of those measured at 0.2 eV or more had the right sign. The works were compared with those of 62 pairs, mostly from liquid drops on ceramics or glass and then raised by 28% (the median by which the solid metals' calculated surface energies exceed their liquids' measured surface tensions), and were 0.76 J/m² too high on average, most of all on nitrides, SiC and diamond, and their differences were worse than predicting none (1.04 against 0.54 J/m²). The dipole is unchecked. Where two metals' barriers were calculated to differ by 0.65 eV or more, the measured difference was typically a third of that, so a ranking of metals is the calculation's, and may not hold in real contacts. The 25 electron barriers that were calculated at 0.6 eV or less, with 1.5 eV or more for holes, were 0.5 eV too low on average. About a fifth of the library was added after this comparison: most of its magnets, ordered alloys and semimetals, every crystal of over 24 atoms, and those with Pr, Nd or a noble gas. Eleven electron barriers with those metals, seven of them Cr's, were then 0.77 eV off, or 0.43 without Cr on BN, which was 2.2 eV too low. Three more were stopped unfinished.", "properties": {"electron barrier": {"bar": "missed, with an error in a change of substrate of 0.63 eV, against a bar of 0.40 and 1.31 for predicting no change", "least_change_taken_as_resolved": "0.65 eV"}, "hole barrier": {"bar": "missed, with an error in a change of substrate of 0.80 eV, against a bar of 0.40 and 1.71 for predicting no change", "least_change_taken_as_resolved": "0.8 eV"}}, "failed": {"a barrier's change between two metals on one substrate": "an error of 0.44 eV, against a bar of 0.40 and 0.38 for predicting no change", "work of separation": "an error in a change of 1.04 J/m², against a bar of 0.45 and 0.54 for predicting no change"}}, "known_limit": "Against measurements of liquid metals on crystals with a gap, this method's works of separation did worse than predicting no change. They are those of ideal, clean faces, and can be many times the measured ones, above all on diamond, SiC and nitrides. Our DFT code often warns that a k-mesh, which is shifted off Γ, lacks the crystal's symmetry. For 107 bulk crystals with that warning, the HSE06 gaps were within 0.1 eV of VASP's. Its effect on the slabs is untested.", "warnings": ["Nothing tests how far the two crystals would react in time, or whether this interface could be grown. Other faces, endings or oxygen contents can give very different values."], "caution": "Some of these results are doubtful; see the notes after them.", "substrate": {"formula": "AgCl", "space_group": "Fm-3m", "lattice_lengths_A": [5.502, 5.502, 5.502], "face": "(111)", "cells_in_the_ending": 4, "outer_planes_before_relaxing": "Ag₂, Cl₄ at 1.6 Å", "on_the_relaxed_bare_face": "each element's outermost atom lies at a depth of 0.0 Å for Cl and 0.6 Å for Ag", "hse06_gap_eV": 2.36, "r2scan_rvv10_gap_without_spin_orbit_coupling_eV": 1.42, "spin_orbit_coupling_included": true, "bare_ionisation_energy_eV": 6.89, "bare_electron_affinity_eV": 4.53}, "film": {"formula": "V2AlC", "space_group": "P6_3/mmc", "lattice_lengths_A": [2.88, 2.88, 13.097], "face": "(0001)", "cells_in_the_ending": 1, "outer_planes_before_relaxing": "V, C at 1.1 Å, V at 2.3 Å", "on_the_relaxed_bare_face": "each element's outermost atom lies at a depth of 0.0 Å for V, 1.0 Å for C and 4.3 Å for Al", "note": "The lattice lengths are the unstrained crystal's, and the bare levels the strained film's.", "bare_work_function_eV": 4.84}, "fit": "7 cells of V₂AlC(0001) on 4 of AgCl(111), with [41-50] along [10-1], in 52.4 Å² and 112 atoms; the film is strained by +2.1% and +2.1% in the plane and −1.4% along its normal", "values": {"electron_barrier_eV": 0.24, "hole_barrier_eV": 2.12, "work_of_separation_J_per_m2": 2.57, "shortest_distance_across_A": 2.37, "interface_dipole_eV": 0.07}, "standard_errors": {"electron_barrier_eV": 0.2, "hole_barrier_eV": 0.2, "interface_dipole_eV": 0.2}, "definitions": {"electron_barrier_eV": "The substrate's conduction edge less the Fermi level.", "hole_barrier_eV": "The Fermi level less the substrate's valence edge.", "work_of_separation_J_per_m2": "The energy to part the interface into two relaxed slabs, with the film still strained.", "shortest_distance_across_A": "The shortest distance between an atom of the substrate and one of the film.", "interface_dipole_eV": "How far joining raises the film's levels against the substrate's, from where a common vacuum level puts them.", "standard_errors": "Rough allowances for tied endings, a field in a slab, charge in r²SCAN's bands or a semimetal's gap on the k-mesh. They aren't statistical, and leave out the method's own error."}, "search": ["the learned potential PET-MAD, with D3's dispersion, relaxed 32 placings of 2 pairs of endings, and has a work of separation of 3.00 J/m² for this one", "AgCl(111) is made neutral by a partly filled outer plane, and ends, before relaxing and in 4 cells of its face, in Ag₂, Cl₄ at 1.6 Å", "V₂AlC ends, before relaxing and in one cell of its face, in V, C at 1.1 Å, V at 2.3 Å"], "other_endings": [], "bonding": "shortest distance across 2.37 Å (V–Cl, the film's atom first); contacts within 1.17 times their covalent radii and 0.7 Å of both atoms' shortest: V–Cl 17.2 per nm² at 2.37–2.48 Å, V–Ag 11.4 per nm² at 2.75–2.89 Å", "structure": {"cell_A": [[7.781, 0.0, 0.0], [-3.891, 6.739, 0.0], [0.0, 0.0, 48.0]], "symbols": "Ag Ag Cl Cl Cl Cl Ag Ag Ag Ag Cl Cl Cl Cl Ag Ag Ag Ag Cl Cl Cl Cl Ag Ag Ag Ag Cl Cl Cl Cl Ag Ag Ag Ag Cl Cl Cl Cl Ag Ag Ag Ag Cl Cl Cl Cl Ag Ag Ag Ag Cl Cl Cl Cl Ag Ag Al V C V Al V C V Al V C V Al V C V Al V C V Al V C V Al V C V Al V C V Al V C V Al V C V Al V C V Al V C V Al V C V Al V C V", "substrate_atoms": 56, "positions_from_the_learned_potential_A": [[2.07, 5.66, 7.21], [4.02, 2.29, 7.21], [0.01, 4.46, 7.65], [1.95, 1.09, 7.65], [4.42, 4.77, 7.15], [6.37, 1.4, 7.15], [-3.88, 6.73, 9.16], [-1.93, 3.36, 9.16], [-0.0, 6.71, 9.11], [1.94, 3.34, 9.11], [1.96, 5.63, 10.75], [3.91, 2.26, 10.75], [-1.95, 5.61, 10.83], [-0.0, 2.24, 10.83], [1.95, 1.12, 12.39], [-0.0, 4.49, 12.39], [5.84, 1.12, 12.39], [3.89, 4.49, 12.39], [-0.0, 0.0, 13.98], [-1.95, 3.37, 13.98], [3.89, 0.0, 13.98], [1.95, 3.37, 13.98], [3.89, 2.25, 15.57], [1.95, 5.62, 15.57], [-0.0, 2.25, 15.57], [-1.95, 5.62, 15.57], [1.95, 1.12, 17.15], [-0.0, 4.49, 17.15], [5.84, 1.12, 17.15], [3.89, 4.49, 17.15], [-1.95, 3.37, 18.74], [7.78, 0.0, 18.74], [1.95, 3.37, 18.74], [3.89, 0.0, 18.74], [3.89, 2.25, 20.33], [1.95, 5.62, 20.33], [-0.0, 2.25, 20.33], [-1.95, 5.62, 20.33], [-0.0, 4.49, 21.92], [1.95, 1.12, 21.92], [3.89, 4.49, 21.92], [5.84, 1.12, 21.92], [-1.91, 3.34, 23.17], [0.79, 1.38, 24.64], [2.93, 5.04, 24.46], [3.88, 0.01, 23.2], [5.93, 0.65, 25.56], [4.69, 3.22, 25.52], [3.16, 0.99, 25.71], [0.67, 3.91, 24.69], [-1.2, 5.02, 26.01], [2.62, 3.93, 28.28], [-3.04, 6.5, 28.24], [-0.31, 2.85, 28.31], [4.75, 1.87, 27.82], [0.28, 6.01, 27.82], [2.52, 3.91, 40.85], [0.86, 4.23, 38.66], [1.96, 5.51, 37.57], [2.52, 3.9, 36.46], [0.86, 4.22, 34.33], [2.5, 3.9, 32.19], [1.99, 5.5, 31.05], [0.85, 4.21, 29.96], [-0.26, 2.95, 40.85], [5.86, 3.26, 38.66], [-0.81, 4.55, 37.57], [-0.26, 2.94, 36.46], [5.86, 3.26, 34.33], [-0.24, 2.96, 32.2], [-0.82, 4.56, 31.06], [5.9, 3.2, 30.05], [1.97, 1.02, 40.85], [0.3, 1.34, 38.66], [1.41, 2.62, 37.57], [1.97, 1.02, 36.46], [0.3, 1.34, 34.33], [1.97, 1.04, 32.2], [1.41, 2.62, 31.05], [0.3, 1.29, 30.01], [4.75, 1.99, 40.85], [3.08, 2.3, 38.66], [4.19, 3.58, 37.57], [4.74, 1.98, 36.46], [3.08, 2.3, 34.33], [4.74, 1.98, 32.2], [4.2, 3.6, 31.08], [3.12, 2.35, 30.02], [6.97, 0.06, 40.85], [5.3, 0.37, 38.66], [6.41, 1.66, 37.57], [6.97, 0.05, 36.46], [5.3, 0.37, 34.33], [6.96, 0.05, 32.2], [6.43, 1.64, 31.11], [5.24, 0.38, 30.07], [-2.48, 4.87, 40.85], [3.63, 5.19, 38.66], [-3.04, 6.47, 37.57], [-2.48, 4.87, 36.46], [3.63, 5.19, 34.33], [-2.47, 4.84, 32.2], [-3.04, 6.47, 31.19], [3.68, 5.23, 30.0], [0.3, 5.84, 40.85], [-1.37, 6.15, 38.66], [3.63, 0.7, 37.57], [0.3, 5.83, 36.46], [-1.37, 6.15, 34.33], [0.31, 5.8, 32.17], [3.6, 0.7, 31.09], [-1.45, 6.18, 30.04]], "relaxed_positions_A": [[2.07, 5.66, 7.21], [4.02, 2.29, 7.21], [0.01, 4.46, 7.65], [1.95, 1.09, 7.65], [4.42, 4.77, 7.15], [6.37, 1.4, 7.15], [-3.88, 6.73, 9.16], [-1.93, 3.36, 9.16], [-0.0, 6.71, 9.11], [1.94, 3.34, 9.11], [1.96, 5.63, 10.75], [3.91, 2.26, 10.75], [-1.95, 5.61, 10.83], [-0.0, 2.24, 10.83], [1.95, 1.12, 12.39], [0.0, 4.49, 12.39], [5.84, 1.12, 12.39], [3.89, 4.49, 12.39], [0.0, 0.0, 13.98], [-1.95, 3.37, 13.98], [3.89, 0.0, 13.98], [1.95, 3.37, 13.98], [3.89, 2.25, 15.57], [1.95, 5.62, 15.57], [0.0, 2.25, 15.57], [-1.95, 5.62, 15.57], [1.95, 1.12, 17.15], [0.0, 4.49, 17.15], [5.84, 1.12, 17.15], [3.89, 4.49, 17.15], [-1.95, 3.37, 18.74], [7.78, 0.0, 18.74], [1.95, 3.37, 18.74], [3.89, 0.0, 18.74], [3.89, 2.25, 20.33], [1.95, 5.62, 20.33], [0.0, 2.25, 20.33], [-1.95, 5.62, 20.33], [0.0, 4.49, 21.92], [1.95, 1.12, 21.92], [3.89, 4.49, 21.92], [5.84, 1.12, 21.92], [-1.91, 3.34, 23.15], [0.86, 1.43, 24.44], [2.97, 5.09, 24.47], [3.94, -0.03, 23.19], [5.92, 0.67, 25.54], [4.65, 3.19, 25.46], [3.15, 0.93, 25.67], [0.7, 3.96, 24.7], [-1.22, 5.01, 25.99], [2.61, 3.88, 28.29], [-3.03, 6.52, 28.25], [-0.35, 2.89, 28.33], [4.71, 1.88, 27.82], [0.28, 5.99, 27.84], [2.52, 3.92, 40.87], [0.85, 4.23, 38.69], [1.96, 5.51, 37.59], [2.52, 3.91, 36.49], [0.85, 4.23, 34.35], [2.5, 3.92, 32.2], [1.99, 5.52, 31.08], [0.85, 4.22, 30.0], [-0.26, 2.95, 40.87], [5.86, 3.27, 38.69], [-0.82, 4.55, 37.59], [-0.26, 2.94, 36.49], [5.85, 3.27, 34.35], [-0.25, 2.96, 32.21], [-0.83, 4.57, 31.08], [5.87, 3.22, 30.1], [1.96, 1.03, 40.87], [0.3, 1.34, 38.69], [1.41, 2.62, 37.59], [1.96, 1.02, 36.49], [0.3, 1.34, 34.35], [1.96, 1.04, 32.21], [1.4, 2.61, 31.08], [0.29, 1.29, 30.05], [4.74, 1.99, 40.87], [3.08, 2.3, 38.69], [4.19, 3.59, 37.59], [4.74, 1.98, 36.49], [3.08, 2.3, 34.35], [4.73, 1.99, 32.23], [4.19, 3.59, 31.1], [3.11, 2.32, 30.08], [6.97, 0.07, 40.87], [5.3, 0.38, 38.69], [6.41, 1.66, 37.59], [6.96, 0.06, 36.49], [5.3, 0.38, 34.35], [6.96, 0.05, 32.21], [6.42, 1.65, 31.13], [5.24, 0.39, 30.11], [-2.48, 4.88, 40.87], [3.63, 5.19, 38.69], [-3.04, 6.48, 37.59], [-2.48, 4.87, 36.49], [3.63, 5.19, 34.35], [-2.48, 4.85, 32.2], [-3.04, 6.47, 31.21], [3.69, 5.23, 30.03], [0.3, 5.84, 40.87], [-1.37, 6.15, 38.69], [3.63, 0.7, 37.59], [0.3, 5.83, 36.49], [-1.37, 6.15, 34.35], [0.31, 5.81, 32.19], [3.61, 0.69, 31.13], [-1.43, 6.2, 30.06]], "largest_force_eV_per_A": 0.059}, "notes_on_the_results": {"warnings": ["AgCl's bare levels, and so the dipole, are those of its partly filled plane, and may be far from a real surface's. So may the line-up, where the crystals hardly bond.", "The Fermi level has reached r²SCAN's own conduction band, whose carriers hold it back, so the barriers are less sure. The edges are read just behind the relaxed atoms.", "The joined cell has rearranged, moving an atom of Cl in AgCl by 3.3 Å, and another search could end elsewhere.", "The crystals have begun to react or mix, and the values include that. These atoms have lost at least half of their shortest bonds to their own crystal, and are bonded to the other: 2 Cl of AgCl (from Ag to V).", "Alone, the slab of AgCl has rearranged, moving an atom of Ag by 1.5 Å. Its bare levels are that slab's, and the work is measured against it."]}, "run_times": ["structure search with the learned potential PET-MAD and D3 (112 atoms): 310 s on 16 vCPUs (AMD EPYC).", "r²SCAN+rVV10 potentials and edges of a bulk crystal in our DFT code (2 atoms): 7 s on 16 vCPUs (Intel Xeon).", "HSE06 band edges of a bulk crystal in our DFT code (2 atoms): 9 s on 16 vCPUs (Intel Xeon).", "r²SCAN+rVV10 relaxation of a slab in our DFT code, 3 runs (56 to 112 atoms): 78 to 460 s each on 16 vCPUs (Intel Xeon).", "r²SCAN+rVV10 single point of a slab in our DFT code (112 atoms): 382 s on 60 vCPUs (Intel Xeon).", "r²SCAN+rVV10 single point of a slab in our DFT code, 2 runs (56 atoms): 108 to 115 s each on 16 vCPUs (Intel Xeon)."]}